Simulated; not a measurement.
{"reaction": "Cu(P(CH3)3)Cp + O → Cu(P(CH2)(CH3)2)Cp + OH", "what": "Abstraction in the gas: O takes H from C.", "abbreviations": {"Cp": "cyclopentadienyl, C5H5"}, "about": "One reaction of two uncharged molecules in the gas. The first is a precursor for atomic layer or chemical vapour deposition, a fragment of one or the product of its earlier exchanges, and the other a co-reactant, etchant, by-product or radical that it may meet. Such reactions run where doses overlap, and are only analogues of those on a surface. The reaction was listed by rule, so the same pair may react faster in another way, and its molecules may never have been made. Each is taken as a monomer, though some, such as BH3 and many of Al's, dimerise. Formulas show which atoms are joined, and no multiple bonds.", "method": {"program": "PySCF 2.15.1, in Gaussian basis sets with density fitting. Elements beyond Kr have scalar-relativistic core potentials, and lighter ones no relativity.", "search": "The learned potential OrbMol-v2 searched each molecule's shapes, conformers and spins. It sought the path from random guesses with the bonds half made, and by drawing the free molecules together, and followed each saddle down on both sides. Isomers of one complex are taken to interconvert freely.", "structures": "The lowest few forms of each molecule and the lowest path's saddles were relaxed in ωB97X-D3(BJ), in def2-TZVP with def2-SVP on C and H. So were that path's intermediates, and the reactants' complex and the deepest one where the potential binds them by over 34 kJ/mol, in one whole spin. That functional also gave the harmonic vibrations (by finite differences), the dipoles, the Mayer bond orders and the Hirshfeld charges, whose free atoms are spherical, spin-restricted Hartree–Fock ones.", "energies": "Single points on those structures in def2-TZVPD, with no counterpoise correction. ωB97M-V is the main method, and each molecule has the spin that is lowest in it. Open shells are unrestricted, and so is a singlet saddle, pair's complex or molecule with a partly filled d shell, where ωB97X-D3(BJ) finds that lower. Those states were tested for stability only in that functional, from which the others start. The d⁰ molecules of Cr, Ru and Os were tested too, unless a doubt says otherwise, but are taken as open shells only where all four functionals prefer that by 8 kJ/mol or more, since exact exchange favours it. Other singlet molecules are restricted and untested. r²SCAN has no exact exchange, and usually puts barriers too low. Spin–orbit coupling is left out, but for the levels of free O, OH and halogen atoms, which are from separate first-order PBE0 runs in our DFT code.", "thermal_terms": "Ideal gases at 1 bar, of rigid rotors with unscaled harmonic vibrations, each in one conformer. The entropy of modes under about 100 cm⁻¹ is damped by Grimme's formula. All the methods share these terms.", "rates": "Transition-state theory from the free reactants over each saddle, with Eckart's tunnelling. That is in series with their meeting, as hard spheres 5 Å across, and with the products' parting, by detailed balance with such a meeting (or for a single product, with its falling apart at kT/h). They're forward rates, in the limit of high pressure, with any complex in a steady state. An error of 10 kJ/mol changes one eightfold at 300 °C. The shared entropies' error can be tenfold too, and isn't in the spread."}, "known_errors": ["Against measurements on small molecules, ωB97M-V missed three of our five marks. Its reaction enthalpies are off by 7 kJ/mol on average (8%) in 27 cases with no transition metal, which passed, and by 20 (24%) in 14 with one, which missed. Its 16 rates of abstraction are off threefold on average, which passed. Its 12 other rates are off twentyfold, and their changes between like cases by 106%, which missed. The worst are its only two of transition metals: Ti(NMe2)4 with NH3 is ten million times too slow, for no known reason, and Fe(CO)4 with H2, which changes spin, 20,000 times too fast. Its 20 activation energies are off by 7 kJ/mol (42%), which missed. In that order CCSD(T), which lacks that Ti case, is off by 6%, 16%, elevenfold, eightfold and 21%. Four more cases have no calculated rate. Nearly all the rates are of silanes and germanes, and none is of Mo, W, Ru, Rh or Ir, nor of an exchange between centres, a silylation, an addition to an oxo or a transfer of O.", "In 47 random cases with a rate, most of them small, a separate search from other random starts gave one over ten times higher in 1 (2%), by 300,000 times, and over ten times lower in 2.", "DFT refines only the potential's lowest saddle for a stage, unless that fails. "], "molecules": {"Cu(P(CH3)3)Cp": {"spin": "singlet", "reacting_bonds": ["C–H 1.10 Å, order 0.94"], "charges_e": ["Cu +0.28", "C -0.17"], "dipole_D": 5.79, "symmetry_number": 1}, "O": {"spin": "triplet", "dipole_D": 0.0, "symmetry_number": 1}, "Cu(P(CH2)(CH3)2)Cp": {"spin": "doublet", "charges_e": ["Cu +0.28"], "dipole_D": 5.28, "symmetry_number": 1}, "OH": {"spin": "doublet", "reacting_bonds": ["O–H 0.98 Å, order 0.99"], "charges_e": ["O -0.17"], "dipole_D": 1.75, "symmetry_number": 1}}, "reaction_enthalpy_at_298_K_kJ_mol": {"ωB97M-V": -8.1, "PW6B95-D3(BJ)": -12.5, "PBE0-D3(BJ)": -18.1, "r²SCAN-D4": -39.2, "range": "31.1 kJ/mol, 160% of their mean size", "signs": "agree"}, "of_which_zero_point_kJ_mol": -14.9, "reaction_entropy_at_298_K_J_mol_K": 37.8, "ωB97M-V_reaction_free_energy_at_1_bar_kJ_mol": {"100 °C": -22.3, "200 °C": -26.3, "300 °C": -30.5, "400 °C": -34.7}, "paths": [{"whole_spin": "triplet", "tries": 224, "path": "The lowest found. A lower one may exist.", "stages": [{"saddle_between": "the reactants' complex and the products' complex, by descents on the potential, whose saddle is like this one", "imaginary_mode_cm-1": "1936i", "enthalpy_over_the_free_reactants_at_298_K_kJ_mol": {"ωB97M-V": -88.5, "PW6B95-D3(BJ)": -105.0, "PBE0-D3(BJ)": -112.6, "r²SCAN-D4": -151.8, "range": "63.3 kJ/mol, 55% of their mean size", "signs": "agree"}, "of_which_zero_point_kJ_mol": -12.9, "entropy_at_298_K_J_mol_K": -123.1, "parting": ["C–H 1.36 Å, order 0.49"], "forming": ["O–H 1.17 Å, order 0.50"], "other_bonds_between_the_two": ["Cu–O 1.91 Å, order 0.74", "C–O 2.42 Å, order 0.13"], "charge_on_the_first_reactants_atoms_e": 0.41, "spin_on_them": 1.31, "structure_Å": "Cu 0.00 0.00 0.00; C 2.13 1.84 -1.80; H 2.28 2.61 -2.58; H 2.29 0.84 -2.24; H 2.86 1.99 -1.00; P 0.45 1.89 -1.13; C -0.61 1.57 -2.55; H -0.24 1.87 -3.54; H -0.57 0.22 -2.43; H -1.66 1.81 -2.38; C 0.23 3.62 -0.60; H 0.92 3.83 0.24; H -0.80 3.77 -0.25; H 0.44 4.32 -1.42; C 0.97 -1.44 1.47; H 1.81 -2.08 1.18; C -0.41 -1.76 1.32; H -0.81 -2.69 0.90; C -1.19 -0.68 1.82; H -2.27 -0.63 1.85; C -0.29 0.34 2.22; H -0.56 1.31 2.64; C 1.05 -0.14 2.01; H 1.97 0.41 2.24; O -0.33 -0.70 -1.75"}], "lowest_complexes_found": [{"what": "the products' complex", "enthalpy_over_the_free_reactants_at_298_K_kJ_mol": {"ωB97M-V": -166.4, "PW6B95-D3(BJ)": -172.3, "PBE0-D3(BJ)": -177.5, "r²SCAN-D4": -211.0, "range": "44.6 kJ/mol, 25% of their mean size", "signs": "agree"}, "entropy_at_298_K_J_mol_K": -90.4, "parting": ["C–H 4.03 Å, order 0.00"], "forming": ["O–H 0.96 Å, order 0.97"], "other_bonds_between_the_two": ["Cu–O 1.88 Å, order 0.87"], "charge_on_the_first_reactants_atoms_e": 0.51, "spin_on_them": 1.87}, {"what": "the reactants' complex", "enthalpy_over_the_free_reactants_at_298_K_kJ_mol": {"ωB97M-V": -137.8, "PW6B95-D3(BJ)": -145.9, "PBE0-D3(BJ)": -149.7, "r²SCAN-D4": -183.8, "range": "46.0 kJ/mol, 30% of their mean size", "signs": "agree"}, "entropy_at_298_K_J_mol_K": -109.0, "parting": ["C–H 1.10 Å, order 0.93"], "forming": ["O–H 2.71 Å, order 0.00"], "other_bonds_between_the_two": ["Cu–O 1.85 Å, order 0.87"], "charge_on_the_first_reactants_atoms_e": 0.42, "spin_on_them": 0.91}]}], "rates": {"°C": [100, 200, 300, 400], "log10_rate_constant_cm3_per_molecule_and_s": {"ωB97M-V": [-9.2, -9.2, -9.1, -9.1], "PW6B95-D3(BJ)": [-9.2, -9.2, -9.1, -9.1], "PBE0-D3(BJ)": [-9.2, -9.2, -9.1, -9.1], "r²SCAN-D4": [-9.2, -9.2, -9.1, -9.1], "range": [0.0, 0.0, 0.0, 0.0]}, "ωB97M-V_log10_chance_per_collision": [0.0, 0.0, 0.0, 0.0], "ωB97M-V_limited_at_300_°C_by": "the reactants' meeting, so this is only a ceiling, and the need to line up can make the real rate far lower", "ωB97M-V_tunnelling_factor_at_the_highest_saddle": [1.0, 1.0, 1.0, 1.0]}, "doubts": ["Some of these results are doubtful; see the notes after them."], "notes_on_the_results": {"doubts": ["Its highest saddle lies below the free reactants in electronic energy, where transition-state theory overstates the rate. No barrier was sought on the way into the complex before it.", "At 100 °C and 1 bar a complex's free energy in ωB97M-V is 110 kJ/mol under both the free reactants' and the products'. So once collisions have cooled it the pair can be held there, and the products may come far more slowly than this rate, which counts only free reactants."]}, "run_times": ["search over shapes, conformers and spins, with the learned potential OrbMol-v2, 3 runs (2 to 24 atoms): 9 to 91 s each on 4 vCPUs (AMD EPYC, Intel Xeon).", "ωB97X-D3(BJ) relaxations and vibrations, and single points in four functionals, in PySCF, 2 runs (23 to 24 atoms): 1,854 to 3,212 s each on 8 vCPUs (AMD EPYC).", "ωB97X-D3(BJ) relaxations and vibrations, and single points in four functionals, in PySCF, 2 runs (1 to 2 atoms): 5 to 7 s each on 4 vCPUs (AMD EPYC).", "search for a reaction's path, with the learned potential OrbMol-v2, 2 runs (25 atoms): 481 to 737 s each on 16 vCPUs (AMD EPYC, Intel Xeon).", "ωB97X-D3(BJ) saddle search and vibrations, and single points in four functionals, in PySCF (25 atoms): 6,319 s on 8 vCPUs (AMD EPYC).", "ωB97X-D3(BJ) relaxation of a complex, its vibrations, and single points in four functionals, in PySCF, 2 runs (25 atoms): 5,728 to 7,798 s each on 8 vCPUs (AMD EPYC)."]}